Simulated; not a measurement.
{"series": "Pairs of a vacancy of Hf with a defect on a site of O in zircon-type HfSiO4, at the charge -3", "what_changes": "the partner", "about": "These values are gathered from the members' own records, and the series may have further members that aren't given here. A pair of members is compared in the methods that have both. The methods disagree on it if two put it in opposite orders, each by more than any stated margin, and it's otherwise too close to tell if one is within that margin. Signs are counted likewise. A percentage is null where the mean size is within the margin. Agreement between methods doesn't show that they're right.", "quantities": [{"quantity": "the relaxation volume with the Fermi level tied to the valence band's edge, in Å³", "methods_and_checks": ["Plane-wave PAW DFT, from supercells' stresses, with each method on its own lattice. Against measurements, and as a share of their mean size, HSE06 missed the volumes of 12 dopants in Si, Ge, GaAs and diamond by 20% on average, the pressure shifts of 16 levels in Si, Ge, GaAs and InP by 19%, and the traceless dipoles of 6 defects in Si and diamond by 26%, with every clear sign right. Most of those levels' shifts are largely the band's own. No other host was checked, and so no oxide or nitride."], "members": [{"member": "F on a site of O", "HSE06": 10.3, "DD-r²SCAN": 9.2, "r²SCAN": 9.4}, {"member": "a vacancy of O", "HSE06": 9.0, "DD-r²SCAN": 8.1, "r²SCAN": 8.2}], "agreement": {"margin": 0.7, "all methods": {"on_each_member's_sign": {"agree": 2, "disagree": 0}, "on_each_pair's_order": {"agree": 1, "disagree": 0}}, "DD-r²SCAN against HSE06": {"on_each_member's_sign": {"agree": 2, "disagree": 0}, "on_each_pair's_order": {"agree": 1, "disagree": 0}, "mean_difference": -1.0, "mean_absolute_difference_as_percent_of_the_mean_size": 10.4, "mean_absolute_difference_in_changes_between_members_as_percent_of_their_mean_size": 15.4}, "r²SCAN against HSE06": {"on_each_member's_sign": {"agree": 2, "disagree": 0}, "on_each_pair's_order": {"agree": 1, "disagree": 0}, "mean_difference": -0.85, "mean_absolute_difference_as_percent_of_the_mean_size": 8.8, "mean_absolute_difference_in_changes_between_members_as_percent_of_their_mean_size": 7.7}}}]}